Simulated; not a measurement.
{"material": "I4mm BaSrTi₂O₆(110) [perovskite (100)] on P4/nmm CaHCl(001)", "family": "junctions of semiconductors and insulators", "design": {"substrate": "CaHCl", "film": "BaSrTi2O6", "fit": 1}, "method": "One abrupt interface between two stoichiometric slabs in vacuum, at 0 K, with the film strained to the substrate. The bulk runs that line the slabs up are on that build too, but HSE06's edges are from an earlier one, and keep the places that they have there against the middle of r²SCAN+rVV10's gap. Indices are on the axes of each space group's standard setting. Each crystal was relaxed beforehand in r²SCAN+rVV10 in VASP. The learned potential PET-MAD ranked its faces and endings, and with D3 chose the arrangement, and but for magnetic metals and some other magnets set the film's thinning and inner displacements and each slab's far face, which DFT at first holds as they are. On earlier builds of our DFT code (PAW, 480 eV, dipole correction), r²SCAN+rVV10 first relaxed up to 6 Å on each side of the interface, and the same atoms of each slab alone, for up to three pairs of endings. The reported pair is the one that then had the highest work of separation less the cost of its two cuts, which is the potential's less what the bare slabs gain in DFT. Our DFT code's own optimiser moved every atom of the film, in the joined cell and alone, and the substrate's outer layers in the joined cell. The bare substrate stayed as it was. Band edges are those of the unstrained bulk crystals in HSE06, plus any spin–orbit shift, lined up by the atoms' potentials in each slab's middle, and followed to the interface along any field there. The spin–orbit shifts of BaSrTi₂O₆ are from r²SCAN in VASP.", "check_against_measurements": {"summary": "The valence offsets were compared with published measurements on 103 pairs, whatever face was measured, and the conduction offsets on 40, many of them derived from measured gaps. They were 0.91 and 0.93 eV off (root mean square). Half of the valence offsets were within 0.38 eV, but 19 missed by over 1 eV, and the worst by 3.9 eV. Sorted afterwards, those with a face that is said to be made neutral by a partly filled plane, or with a warning of a field, did no better than predicting no change, and those with a gap of over 6 eV were about 1.2 eV off. The work and the dipole are unchecked. About a fifth of the library was added after this comparison: most of its magnets, ordered alloys and semimetals, every crystal of over 24 atoms, and those with Pr, Nd or a noble gas.", "properties": {"valence offset": {"bar": "missed, with a mean error in a change of 0.92 eV, against a bar of 0.35 and 1.76 for predicting no change", "least_change_taken_as_resolved": "0.95 eV"}, "conduction offset": {"bar": "missed, with a mean error in a change of 0.70 eV, against a bar of 0.35 and 1.42 for predicting no change", "least_change_taken_as_resolved": "0.95 eV"}}}, "known_limit": "Our DFT code often warns that a k-mesh, which is shifted off Γ, lacks the crystal's symmetry. For 107 bulk crystals with that warning, the HSE06 gaps were within 0.1 eV of VASP's. Its effect on the slabs is untested.", "warnings": ["BaSrTi₂O₆ is a small ordered cell, which stands for a crystal whose mixed atoms are usually disordered. Its gap and band edges may differ from a random one's by a few tenths of an eV.", "Nothing tests how far the two crystals would react in time, or whether this interface could be grown. Other faces, endings or oxygen contents can give very different values."], "caution": "Some of these results are doubtful; see the notes after them.", "substrate": {"formula": "CaHCl", "space_group": "P4/nmm", "lattice_lengths_A": [3.808, 3.808, 6.808], "face": "(001)", "cells_in_the_ending": 1, "outer_planes_before_relaxing": "Cl, Ca at 1.1 Å, H₂ at 2.4 Å", "on_the_relaxed_bare_face": "each element's outermost atom lies at a depth of 0.0 Å for Cl, 1.1 Å for Ca and 2.4 Å for H", "hse06_gap_eV": 4.92, "r2scan_rvv10_gap_without_spin_orbit_coupling_eV": 4.17, "spin_orbit_coupling_included": false, "bare_ionisation_energy_eV": 7.13, "bare_electron_affinity_eV": 2.21}, "film": {"formula": "BaSrTi2O6", "space_group": "I4mm", "lattice_lengths_A": [5.577, 5.577, 7.928], "face": "(110)", "cells_in_the_ending": 1, "outer_planes_before_relaxing": "Ti₂O₄, BaSrO₂ at 2.0 Å", "on_the_relaxed_bare_face": "each element's outermost atom lies at a depth of 0.0 Å for O, 0.1 Å for Ti, 1.9 Å for Sr and 2.0 Å for Ba", "note": "The lattice lengths are the unstrained crystal's, and the bare levels the strained film's.", "hse06_gap_eV": 3.31, "r2scan_rvv10_gap_without_spin_orbit_coupling_eV": 2.23, "spin_orbit_coupling_included": true, "bare_ionisation_energy_eV": 7.34, "bare_electron_affinity_eV": 4.04}, "fit": "1 cell of BaSrTi₂O₆(110) on 2 of CaHCl(001), with [1-1-1] along [110], in 29.0 Å² and 86 atoms; the film is strained by −3.4% and −3.9% in the plane, and started at +5.7% along its normal", "values": {"valence_offset_eV": 0.69, "conduction_offset_eV": -0.92, "work_of_separation_J_per_m2": 0.6, "shortest_distance_across_A": 2.69, "interface_dipole_eV": 0.9, "alignment": "straddling (type I), with the lower conduction edge in BaSrTi₂O₆ and the higher valence edge in BaSrTi₂O₆"}, "standard_errors": {}, "definitions": {"valence_offset_eV": "The film's valence edge less the substrate's.", "conduction_offset_eV": "The film's conduction edge less the substrate's.", "work_of_separation_J_per_m2": "The energy to part the interface into two relaxed slabs, with the film still strained.", "shortest_distance_across_A": "The shortest distance between an atom of the substrate and one of the film.", "interface_dipole_eV": "How far joining raises the film's levels against the substrate's, from where a common vacuum level puts them."}, "search": ["the learned potential PET-MAD, with D3's dispersion, relaxed 32 placings of 2 pairs of endings, and has a work of separation of 0.77 J/m² for this one", "CaHCl ends, before relaxing and in one cell of its face, in Cl, Ca at 1.1 Å, H₂ at 2.4 Å", "BaSrTi₂O₆ ends, before relaxing and in one cell of its face, in Ti₂O₄, BaSrO₂ at 2.0 Å", "BaSrTi₂O₆'s indices are on its ordered cell's axes, and its (110) is the (100) face of its parent perovskite"], "other_endings": ["ranked 0.37 J/m² behind, while the films were nearly rigid, was the pair with BaSrTi₂O₆ ending in BaSrO₂, Ti₂O₄ at 2.0 Å", "only the first pair of endings had its film freed, so the others' values aren't given"], "bonding": "shortest distance across 2.69 Å (Ti–Cl, the film's atom first); contacts within 1.17 times their covalent radii and 0.7 Å of both atoms' shortest: Ti–Cl 6.9 per nm² at 2.69–2.74 Å", "structure": {"cell_A": [[3.808, 3.808, 0.0], [-3.808, 3.808, 0.0], [0.0, 0.0, 53.76]], "symbols": "Cl Ca H H Ca Cl Cl Ca H H Ca Cl Cl Ca H H Ca Cl Cl Ca H H Ca Cl Cl Ca H H Ca Cl Cl Ca H H Ca Cl Ba Sr O O O Ti Ti O O O Ba Sr O O O Ti Ti O O O Ba Sr O O O Ti Ti O O O Ba Sr O O O Ti Ti O O O Ba Sr O O O Ti Ti O O O", "substrate_atoms": 36, "positions_from_the_learned_potential_A": [[-1.9, 3.81, 7.17], [0.0, 1.91, 8.32], [-0.0, 0.0, 9.63], [1.9, 1.91, 9.63], [-1.91, 3.81, 10.94], [0.0, 1.9, 12.0], [-1.9, 3.81, 14.04], [0.0, 1.9, 15.1], [0.0, 0.0, 16.42], [-1.9, 5.71, 16.42], [-1.9, 3.81, 17.75], [0.0, 1.9, 18.81], [-1.9, 3.81, 20.85], [0.0, 1.91, 21.98], [-3.8, 3.81, 23.23], [1.9, 1.9, 23.24], [-1.9, 3.81, 24.66], [0.0, 1.9, 25.41], [1.91, 3.81, 7.17], [0.0, 5.71, 8.32], [-0.0, 3.81, 9.63], [-1.91, 1.91, 9.63], [1.9, 3.81, 10.94], [-0.0, 5.71, 12.0], [1.9, 3.81, 14.04], [-0.0, 5.71, 15.1], [0.0, 3.81, 16.42], [1.9, 5.71, 16.42], [1.9, 3.81, 17.75], [-0.0, 5.71, 18.81], [1.9, 3.81, 20.85], [0.0, 5.71, 21.98], [0.0, 3.81, 23.24], [1.9, 5.71, 23.24], [1.91, 3.81, 24.65], [0.0, 5.71, 25.41], [1.89, 3.84, 46.59], [-1.91, 3.84, 46.28], [-0.01, 1.93, 46.5], [-0.02, 5.73, 46.5], [-1.91, 1.95, 44.52], [-0.01, 1.93, 44.58], [-0.01, 5.74, 44.58], [3.77, 3.83, 44.51], [0.02, 3.83, 44.5], [1.89, 1.92, 44.5], [-1.91, 3.84, 42.45], [1.89, 3.83, 42.5], [-0.0, 5.74, 42.44], [-0.02, 1.92, 42.44], [1.9, 1.95, 40.37], [-0.01, 5.74, 40.56], [-0.01, 1.93, 40.55], [-0.03, 3.83, 40.35], [-3.78, 3.83, 40.33], [-1.91, 1.93, 40.33], [1.89, 3.84, 38.39], [-1.92, 3.82, 38.45], [-0.01, 1.94, 38.23], [-0.03, 5.73, 38.22], [-1.91, 1.95, 36.2], [-0.01, 1.93, 36.39], [-0.01, 5.74, 36.39], [3.78, 3.83, 36.18], [0.03, 3.83, 36.17], [1.9, 1.93, 36.17], [-1.91, 3.84, 34.22], [1.89, 3.82, 34.29], [-0.01, 5.75, 34.06], [-0.03, 1.92, 34.06], [1.89, 2.15, 32.13], [-0.01, 5.74, 32.18], [-0.02, 1.93, 32.18], [-0.25, 3.83, 32.0], [-3.59, 3.83, 32.0], [1.89, 5.51, 32.12], [1.89, 3.83, 30.03], [-1.92, 3.83, 29.99], [-0.01, 1.93, 30.01], [-0.02, 5.73, 30.01], [-1.91, 2.07, 27.98], [-0.01, 1.94, 28.15], [-0.02, 5.74, 28.15], [3.66, 3.81, 27.93], [0.14, 3.81, 27.92], [-1.91, 5.54, 27.98]], "relaxed_positions_A": [[-1.9, 3.81, 7.17], [0.0, 1.91, 8.32], [-0.0, 0.0, 9.63], [1.9, 1.91, 9.63], [-1.91, 3.81, 10.94], [-0.0, 1.9, 12.0], [-1.9, 3.81, 14.04], [-0.0, 1.9, 15.1], [0.0, 0.0, 16.42], [-1.9, 5.71, 16.42], [-1.9, 3.81, 17.75], [-0.0, 1.9, 18.81], [-1.9, 3.81, 20.85], [0.0, 1.9, 21.91], [-3.8, 3.81, 23.23], [1.91, 1.9, 23.23], [-1.9, 3.81, 24.55], [0.01, 1.9, 25.57], [1.91, 3.81, 7.17], [0.0, 5.71, 8.32], [-0.0, 3.81, 9.63], [-1.91, 1.91, 9.63], [1.9, 3.81, 10.94], [0.0, 5.71, 12.0], [1.9, 3.81, 14.04], [0.0, 5.71, 15.1], [0.0, 3.81, 16.42], [1.9, 5.71, 16.42], [1.9, 3.81, 17.75], [0.0, 5.71, 18.81], [1.9, 3.81, 20.85], [0.0, 5.71, 21.91], [0.0, 3.81, 23.23], [1.91, 5.71, 23.23], [1.91, 3.81, 24.55], [0.01, 5.71, 25.57], [1.94, 3.8, 46.53], [-1.87, 3.8, 46.24], [0.03, 1.9, 46.45], [0.03, 5.71, 46.47], [-1.88, 2.03, 44.49], [0.03, 1.9, 44.45], [0.03, 5.71, 44.55], [3.7, 3.8, 44.46], [0.17, 3.81, 44.46], [1.94, 1.77, 44.49], [-1.87, 3.8, 42.39], [1.94, 3.8, 42.41], [0.03, 5.71, 42.39], [0.03, 1.9, 42.46], [1.93, 2.05, 40.43], [0.03, 5.71, 40.47], [0.03, 1.9, 40.3], [-0.12, 3.81, 40.33], [-3.63, 3.8, 40.33], [-1.87, 1.75, 40.43], [1.93, 3.8, 38.34], [-1.87, 3.8, 38.34], [0.03, 1.9, 38.39], [0.03, 5.71, 38.3], [-1.87, 2.05, 36.36], [0.03, 1.9, 36.21], [0.03, 5.71, 36.4], [3.69, 3.8, 36.25], [0.18, 3.81, 36.25], [1.93, 1.75, 36.36], [-1.88, 3.8, 34.26], [1.93, 3.8, 34.26], [0.03, 5.71, 34.23], [0.03, 1.9, 34.3], [1.92, 2.06, 32.29], [0.03, 5.71, 32.31], [0.03, 1.9, 32.18], [-0.12, 3.8, 32.18], [-3.63, 3.81, 32.18], [1.94, 5.55, 32.29], [1.93, 3.8, 30.16], [-1.88, 3.8, 30.09], [0.03, 1.9, 30.21], [0.03, 5.71, 30.19], [-1.88, 1.95, 28.2], [0.03, 1.9, 28.26], [0.03, 5.71, 28.31], [3.82, 3.81, 28.17], [0.04, 3.8, 28.17], [-1.88, 5.67, 28.2]], "largest_force_eV_per_A": 0.009}, "notes_on_the_results": {"warnings": ["Alone, the slab of BaSrTi₂O₆ carries a field, by which its bare levels were moved 0.15 eV.", "In the slab of BaSrTi₂O₆, the elements' potentials have shifted from the bulk's by amounts that differ by 0.33 eV, and their mean places its edges.", "The film is thin, and has vacuum above it, so one under an electrode could keep more polarisation. Where the cell is wide enough, it may have lost its field by splitting into columns that are polarised in opposite directions, in a pattern that depends on the cell and can differ between the joined cell and the film alone. The comparison with measurements had nearly rigid films, and doesn't test a freed one.", "The pairs of endings were ranked with nearly rigid films, and another could come first if its film were freed too. The standard errors don't allow for that, or for a tie."]}, "run_times": ["structure search with the learned potential PET-MAD and D3 (86 atoms): 241 s on 16 vCPUs (AMD EPYC).", "r²SCAN+rVV10 potentials and edges of a bulk crystal in our DFT code, 2 runs (6 to 10 atoms): 4 to 10 s each on 16 vCPUs (AMD EPYC).", "HSE06 band edges of a bulk crystal in our DFT code, 2 runs (6 to 10 atoms): 6 to 11 s each on 16 vCPUs (AMD EPYC).", "r²SCAN+rVV10 relaxation of a slab in our DFT code, 2 runs (50 to 86 atoms): 352 to 1,613 s each on 16 vCPUs (AMD EPYC).", "r²SCAN+rVV10 single point of a slab in our DFT code, 2 runs (50 to 86 atoms): 76 to 384 s each on 16 vCPUs (AMD EPYC, Intel Xeon).", "r²SCAN+rVV10 relaxation of a slab in our DFT code, 3 runs (36 to 86 atoms): 24 to 526 s each on 16 vCPUs (AMD EPYC, Intel Xeon).", "r²SCAN+rVV10 single point of a slab in our DFT code, 3 runs (36 to 86 atoms): 10 to 70 s each on 16 vCPUs (AMD EPYC).", "r²SCAN+rVV10 single point of a slab in our DFT code, 5 runs (36 to 86 atoms): 34 to 123 s each on 8 vCPUs (AMD EPYC, Intel Xeon).", "potentials and band edges of a bulk crystal in our DFT code, in r²SCAN+rVV10, 2 runs (6 to 10 atoms): 7 to 9 s each on 16 vCPUs (AMD EPYC, Intel Xeon).", "r²SCAN+rVV10 relaxation of a slab in our DFT code, by its own optimiser (86 atoms): 196 s on 32 vCPUs (AMD EPYC).", "r²SCAN+rVV10 relaxation of a slab in our DFT code, by its own optimiser (50 atoms): 208 s on 16 vCPUs (Intel Xeon).", "HSE06 band edges of CaHCl, at listed points and over the zone, in our DFT code (6 atoms): 10 s on 16 vCPUs (AMD EPYC).", "HSE06 band edges of BaSrTi₂O₆, at listed points and over the zone, in our DFT code (10 atoms): 16 s on 16 vCPUs (AMD EPYC)."]}